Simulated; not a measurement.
{"material": "P6₃/m Ti₃Se₄(10-10) on Pna2₁ MgSiN₂(010)", "family": "metals on semiconductors and insulators", "design": {"substrate": "MgSiN2", "film": "Ti3Se4", "fit": 1}, "method": "One abrupt interface between two stoichiometric slabs in vacuum, at 0 K, with the film strained to the substrate. Indices are on the axes of each space group's standard setting. Each crystal was relaxed beforehand in r²SCAN+rVV10 in VASP. The learned potential PET-MAD ranked its faces and endings, and with D3 chose the arrangement, and but for magnetic metals and some other magnets set the film's thinning and inner displacements and each slab's far face, which DFT holds as they are. r²SCAN+rVV10 in our DFT code (PAW, 480 eV, dipole correction) relaxed up to 6 Å on each side of the interface, and the same atoms of each slab alone, for up to three pairs of endings. The values are those of the pair with the highest work of separation less the cost of its two cuts, which is the potential's less what the bare slabs gain in DFT. Band edges are those of the unstrained bulk crystals in HSE06, plus any spin–orbit shift from r²SCAN in VASP, lined up by the atoms' potentials in each slab's middle, and followed to the interface along any field there.", "check_against_measurements": {"summary": "The barriers were compared with published measurements on 249 pairs, whatever face was measured and with a pair's two barriers related by its measured gap, and were 0.45 eV off for electrons and 0.53 for holes (root mean square), with the largest misses on wide gaps. Their differences between two substrates under one metal beat predicting none, though for electrons only narrowly without the gaps of over 5 eV, but those between two metals on one substrate didn't: they were 0.44 eV off against 0.38, though 70% of those measured at 0.2 eV or more had the right sign. The works were compared with those of 62 pairs, mostly from liquid drops on ceramics or glass and then raised by 28% (the median by which the solid metals' calculated surface energies exceed their liquids' measured surface tensions), and were 0.76 J/m² too high on average, most of all on nitrides, SiC and diamond, and their differences were worse than predicting none (1.04 against 0.54 J/m²). The dipole is unchecked. Where two metals' barriers were calculated to differ by 0.65 eV or more, the measured difference was typically a third of that, so a ranking of metals is the calculation's, and may not hold in real contacts. The 25 electron barriers that were calculated at 0.6 eV or less, with 1.5 eV or more for holes, were 0.5 eV too low on average. About a fifth of the library was added after this comparison: most of its magnets, ordered alloys and semimetals, every crystal of over 24 atoms, and those with Pr, Nd or a noble gas. Eleven electron barriers with those metals, seven of them Cr's, were then 0.77 eV off, or 0.43 without Cr on BN, which was 2.2 eV too low. Three more were stopped unfinished.", "properties": {"electron barrier": {"bar": "missed, with an error in a change of substrate of 0.63 eV, against a bar of 0.40 and 1.31 for predicting no change", "least_change_taken_as_resolved": "0.65 eV"}, "hole barrier": {"bar": "missed, with an error in a change of substrate of 0.80 eV, against a bar of 0.40 and 1.71 for predicting no change", "least_change_taken_as_resolved": "0.8 eV"}}, "failed": {"a barrier's change between two metals on one substrate": "an error of 0.44 eV, against a bar of 0.40 and 0.38 for predicting no change", "work of separation": "an error in a change of 1.04 J/m², against a bar of 0.45 and 0.54 for predicting no change"}}, "known_limit": "Against measurements of liquid metals on crystals with a gap, this method's works of separation did worse than predicting no change. They are those of ideal, clean faces, and can be many times the measured ones, above all on diamond, SiC and nitrides.", "warnings": ["Nothing tests how far the two crystals would react in time, or whether this interface could be grown. Other faces, endings or oxygen contents can give very different values."], "substrate": {"formula": "MgSiN2", "space_group": "Pna2_1", "lattice_lengths_A": [5.261, 6.445, 4.974], "face": "(010)", "cells_in_the_ending": 1, "outer_planes_before_relaxing": "MgSiN, N at 0.4 Å, MgSiN at 1.7 Å, N at 2.0 Å", "on_the_relaxed_bare_face": "each element's outermost atom lies at a depth of 0.0 Å for N, 0.2 Å for Mg and 0.5 Å for Si", "hse06_gap_eV": 5.59, "r2scan_rvv10_gap_without_spin_orbit_coupling_eV": 4.77, "spin_orbit_coupling_included": false, "bare_ionisation_energy_eV": 6.52, "bare_electron_affinity_eV": 0.94}, "film": {"formula": "Ti3Se4", "space_group": "P6_3/m", "lattice_lengths_A": [9.857, 9.857, 3.568], "face": "(10-10)", "cells_in_the_ending": 1, "outer_planes_before_relaxing": "Ti, Se at 0.7 Å, Se at 1.5 Å, Ti at 2.2 Å", "on_the_relaxed_bare_face": "each element's outermost atom lies at a depth of 0.0 Å for Ti and 0.3 Å for Se", "note": "The lattice lengths are the unstrained crystal's, and the bare levels the strained film's.", "bare_work_function_eV": 3.66}, "fit": "3 cells of Ti₃Se₄(10-10) on 4 of MgSiN₂(010), with [1-210] along [001], in 104.7 Å² and 276 atoms; the film is strained by +0.9% and −1.7% in the plane and +0.3% along its normal", "values": {"electron_barrier_eV": 2.74, "hole_barrier_eV": 2.85, "work_of_separation_J_per_m2": 1.43, "shortest_distance_across_A": 1.85, "interface_dipole_eV": -0.02}, "standard_errors": {}, "definitions": {"electron_barrier_eV": "The substrate's conduction edge less the Fermi level.", "hole_barrier_eV": "The Fermi level less the substrate's valence edge.", "work_of_separation_J_per_m2": "The energy to part the interface into two relaxed slabs, with the film still strained.", "shortest_distance_across_A": "The shortest distance between an atom of the substrate and one of the film.", "interface_dipole_eV": "How far joining raises the film's levels against the substrate's, from where a common vacuum level puts them."}, "search": ["the learned potential PET-MAD, with D3's dispersion, relaxed 120 placings of 6 pairs of endings, and has a work of separation of 1.47 J/m² for this one", "MgSiN₂ ends, before relaxing and in one cell of its face, in MgSiN, N at 0.4 Å, MgSiN at 1.7 Å, N at 2.0 Å", "Ti₃Se₄ ends, before relaxing and in one cell of its face, in Ti, Se at 0.7 Å, Se at 1.5 Å, Ti at 2.2 Å"], "other_endings": ["in the same DFT with MgSiN₂ ending in another arrangement of the same planes, which ranks 0.30 J/m² behind: electron barrier 2.70 eV, hole barrier 2.89 eV, dipole +0.05 eV and work of separation 1.31 J/m², with a bare ionisation energy of 6.50 eV for MgSiN₂ and Ti–N nearest across (its joined cell's furthest atom, of Ti, moved 0.72 Å)", "in the same DFT with Ti₃Se₄ ending in Se₂, TiSe at 0.4 Å, Ti₂ at 1.7 Å, TiSe₂ at 3.0 Å, which ranks 0.86 J/m² behind: electron barrier 3.15 eV, hole barrier 2.44 eV, dipole +0.60 eV and work of separation 0.57 J/m², with a bare work function of 4.68 eV for Ti₃Se₄ and Ti–N nearest across (its joined cell's furthest atom, of Ti, moved 0.77 Å)"], "bonding": "shortest distance across 1.85 Å (Ti–N, the film's atom first); contacts within 1.17 times their covalent radii and 0.7 Å of both atoms' shortest: Ti–N 3.8 per nm² at 1.85–2.62 Å, Ti–Si 1.0 per nm² at 2.46 Å, Se–Mg 1.9 per nm² at 2.72–2.78 Å", "structure": {"cell_A": [[9.948, 0.0, 0.0], [0.0, 10.522, 0.0], [0.0, 0.0, 50.4]], "symbols": "N Si Mg N N Mg Si N N Si Mg N N Mg Si N N Si Mg N N Mg Si N N Si Mg N N Mg Si N N Si Mg N N Mg Si N N Si Mg N N Mg Si N N Si Mg N N Mg Si N N Si Mg N N Mg Si N N Si Mg N N Mg Si N N Si Mg N N Mg Si N N Si Mg N N Mg Si N N Si Mg N N Mg Si N N Si Mg N N Mg Si N N Si Mg N N Mg Si N N Si Mg N N Mg Si N N Si Mg N N Mg Si N N Si Mg N N Mg Si N N Si Mg N N Mg Si N N Si Mg N N Mg Si N N Si Mg N N Mg Si N N Si Mg N N Mg Si N N Si Mg N N Mg Si N N Si Mg N N Mg Si N N Si Mg N N Mg Si N Se Se Se Ti Ti Ti Ti Se Se Se Ti Se Se Ti Se Se Se Ti Ti Ti Ti Se Se Se Ti Se Se Ti Se Se Se Ti Ti Ti Ti Se Se Se Ti Se Se Ti Se Se Se Ti Ti Ti Ti Se Se Se Ti Se Se Ti Se Se Se Ti Ti Ti Ti Se Se Se Ti Se Se Ti Se Se Se Ti Ti Ti Ti Se Se Se Ti Se Se Ti", "substrate_atoms": 192, "positions_from_the_learned_potential_A": [[2.89, 2.1, 7.61], [2.35, 0.65, 8.1], [4.92, 2.17, 7.76], [0.72, 0.27, 8.0], [3.2, 4.99, 9.23], [2.48, 3.12, 9.34], [4.93, 4.89, 9.4], [0.38, 3.2, 9.58], [0.38, 0.57, 10.82], [4.91, 2.27, 11.0], [2.49, 0.45, 11.07], [3.18, 2.39, 11.19], [0.7, 2.89, 12.43], [4.97, 4.82, 12.61], [2.42, 3.0, 12.62], [2.87, 4.69, 12.82], [2.87, 2.06, 14.04], [2.42, 0.37, 14.23], [4.97, 2.19, 14.25], [0.69, 0.26, 14.42], [3.18, 5.0, 15.65], [2.48, 3.07, 15.83], [4.91, 4.89, 15.85], [0.38, 3.2, 16.04], [0.38, 0.57, 17.26], [4.91, 2.26, 17.45], [2.48, 0.44, 17.47], [3.18, 2.37, 17.64], [0.69, 2.89, 18.88], [4.97, 4.82, 19.05], [2.42, 3.0, 19.07], [2.87, 4.69, 19.26], [2.87, 2.06, 20.48], [2.42, 0.37, 20.66], [4.97, 2.18, 20.66], [0.69, 0.24, 20.86], [3.19, 5.05, 22.11], [2.52, 3.11, 22.2], [4.92, 4.94, 22.32], [0.42, 3.22, 22.48], [0.4, 0.57, 23.65], [4.97, 2.29, 23.84], [2.48, 0.49, 23.83], [3.23, 2.35, 24.04], [0.71, 2.73, 25.31], [4.75, 4.73, 25.67], [2.31, 3.17, 25.15], [2.66, 4.69, 25.65], [2.89, 7.36, 7.61], [2.35, 5.91, 8.1], [4.92, 7.43, 7.76], [0.72, 5.53, 8.0], [3.2, 10.25, 9.23], [2.48, 8.38, 9.34], [4.93, 10.15, 9.4], [0.38, 8.46, 9.58], [0.38, 5.84, 10.82], [4.91, 7.53, 11.0], [2.49, 5.71, 11.07], [3.18, 7.65, 11.19], [0.7, 8.15, 12.43], [4.97, 10.08, 12.61], [2.42, 8.26, 12.62], [2.87, 9.95, 12.82], [2.87, 7.32, 14.04], [2.42, 5.63, 14.23], [4.97, 7.45, 14.25], [0.69, 5.52, 14.42], [3.18, 10.26, 15.65], [2.48, 8.33, 15.83], [4.91, 10.15, 15.85], [0.38, 8.46, 16.04], [0.38, 5.83, 17.26], [4.91, 7.52, 17.45], [2.48, 5.7, 17.47], [3.18, 7.63, 17.64], [0.69, 8.15, 18.88], [4.97, 10.08, 19.05], [2.42, 8.26, 19.07], [2.87, 9.95, 19.26], [2.87, 7.32, 20.48], [2.42, 5.64, 20.67], [4.95, 7.44, 20.66], [0.7, 5.53, 20.88], [3.19, 10.27, 22.08], [2.52, 8.34, 22.23], [4.91, 10.16, 22.29], [0.41, 8.45, 22.55], [0.38, 5.84, 23.73], [4.91, 7.59, 23.91], [2.49, 5.74, 23.9], [3.15, 7.63, 24.15], [0.6, 8.07, 25.47], [4.72, 10.23, 25.64], [2.24, 8.5, 25.24], [2.6, 10.04, 25.65], [7.87, 2.1, 7.61], [7.32, 0.65, 8.1], [9.89, 2.17, 7.76], [5.7, 0.27, 8.0], [8.18, 4.99, 9.23], [7.45, 3.12, 9.34], [9.91, 4.89, 9.4], [5.35, 3.2, 9.58], [5.36, 0.57, 10.82], [9.88, 2.27, 11.0], [7.47, 0.45, 11.07], [8.15, 2.39, 11.19], [5.67, 2.89, 12.43], [9.95, 4.82, 12.61], [7.4, 3.0, 12.62], [7.84, 4.69, 12.82], [7.84, 2.06, 14.04], [7.4, 0.37, 14.23], [9.95, 2.19, 14.25], [5.67, 0.26, 14.42], [8.15, 5.0, 15.65], [7.46, 3.07, 15.83], [9.88, 4.89, 15.85], [5.36, 3.2, 16.04], [5.36, 0.57, 17.26], [9.88, 2.26, 17.45], [7.46, 0.44, 17.47], [8.15, 2.37, 17.64], [5.67, 2.89, 18.88], [9.95, 4.82, 19.05], [7.4, 3.0, 19.07], [7.84, 4.69, 19.26], [7.84, 2.06, 20.48], [7.4, 0.37, 20.67], [9.95, 2.18, 20.69], [5.68, 0.26, 20.87], [8.15, 5.02, 22.12], [7.43, 3.1, 22.22], [9.88, 4.9, 22.31], [5.33, 3.23, 22.42], [5.35, 0.59, 23.72], [9.89, 2.23, 23.84], [7.47, 0.43, 23.92], [8.17, 2.33, 23.98], [5.73, 3.01, 25.17], [0.35, 4.82, 25.6], [7.41, 2.97, 25.38], [8.12, 4.59, 25.67], [7.87, 7.36, 7.61], [7.32, 5.91, 8.1], [9.89, 7.43, 7.76], [5.7, 5.53, 8.0], [8.18, 10.25, 9.23], [7.45, 8.38, 9.34], [9.91, 10.15, 9.4], [5.35, 8.46, 9.58], [5.36, 5.84, 10.82], [9.88, 7.53, 11.0], [7.47, 5.71, 11.07], [8.15, 7.65, 11.19], [5.67, 8.15, 12.43], [9.95, 10.08, 12.61], [7.4, 8.26, 12.62], [7.84, 9.95, 12.82], [7.84, 7.32, 14.04], [7.4, 5.63, 14.23], [9.95, 7.45, 14.25], [5.67, 5.52, 14.42], [8.15, 10.26, 15.65], [7.46, 8.33, 15.83], [9.88, 10.15, 15.85], [5.36, 8.46, 16.04], [5.36, 5.83, 17.26], [9.88, 7.52, 17.45], [7.46, 5.7, 17.47], [8.15, 7.63, 17.64], [5.67, 8.15, 18.88], [9.95, 10.08, 19.05], [7.4, 8.26, 19.07], [7.84, 9.95, 19.26], [7.84, 7.32, 20.48], [7.4, 5.64, 20.68], [9.94, 7.45, 20.7], [5.68, 5.54, 20.89], [8.15, 10.22, 22.09], [7.4, 8.31, 22.24], [9.88, 10.13, 22.28], [5.28, 8.45, 22.43], [5.32, 5.87, 23.81], [9.84, 7.5, 23.92], [7.46, 5.67, 24.01], [8.12, 7.64, 24.09], [5.66, 8.47, 25.16], [0.39, 10.34, 25.59], [7.33, 8.5, 25.37], [8.11, 10.03, 25.76], [0.94, 4.35, 42.79], [7.79, 6.1, 42.74], [4.24, 6.1, 42.38], [6.04, 4.35, 42.01], [1.82, 6.1, 41.24], [8.95, 4.35, 41.15], [4.84, 6.1, 39.86], [6.7, 4.35, 39.65], [2.92, 4.35, 39.69], [9.85, 6.1, 39.53], [2.07, 6.1, 37.97], [4.55, 6.1, 37.28], [1.1, 4.34, 36.42], [3.58, 4.34, 35.74], [5.79, 4.33, 34.29], [2.81, 6.1, 33.99], [9.03, 6.08, 33.84], [0.9, 4.33, 33.79], [6.65, 6.09, 32.69], [3.97, 4.37, 32.48], [9.73, 6.07, 31.37], [1.59, 4.32, 31.3], [7.82, 4.32, 31.18], [4.86, 6.12, 30.89], [7.13, 6.14, 29.48], [9.63, 5.99, 28.54], [5.77, 4.42, 28.16], [8.12, 4.24, 27.49], [0.94, 7.86, 42.79], [7.79, 9.61, 42.74], [4.24, 9.61, 42.38], [6.04, 7.86, 42.01], [1.82, 9.61, 41.24], [8.95, 7.85, 41.15], [4.84, 9.61, 39.86], [6.7, 7.85, 39.65], [2.92, 7.86, 39.69], [9.85, 9.61, 39.53], [2.07, 9.61, 37.97], [4.55, 9.61, 37.28], [1.1, 7.85, 36.42], [3.58, 7.85, 35.74], [5.79, 7.84, 34.29], [2.81, 9.6, 33.99], [9.03, 9.59, 33.84], [0.9, 7.83, 33.79], [6.64, 9.59, 32.7], [3.98, 7.85, 32.48], [9.74, 9.63, 31.38], [1.59, 7.84, 31.3], [7.87, 7.86, 31.19], [4.86, 9.58, 30.87], [7.1, 9.6, 29.45], [9.62, 9.79, 28.68], [6.48, 7.82, 27.84], [9.01, 8.01, 27.14], [0.94, 0.84, 42.79], [7.79, 2.59, 42.74], [4.24, 2.6, 42.38], [6.04, 0.84, 42.01], [1.82, 2.59, 41.24], [8.95, 0.84, 41.15], [4.84, 2.59, 39.86], [6.7, 0.84, 39.65], [2.92, 0.84, 39.69], [9.85, 2.59, 39.53], [2.07, 2.6, 37.97], [4.55, 2.59, 37.28], [1.1, 0.83, 36.42], [3.58, 0.84, 35.74], [5.79, 0.83, 34.29], [2.81, 2.59, 33.99], [9.03, 2.58, 33.84], [0.9, 0.82, 33.79], [6.62, 2.58, 32.67], [3.97, 0.8, 32.49], [9.71, 2.56, 31.37], [1.61, 0.84, 31.31], [7.8, 0.82, 31.2], [4.75, 2.58, 30.92], [6.85, 2.51, 29.54], [9.34, 2.48, 28.71], [5.71, 0.74, 27.99], [8.02, 0.82, 27.24]], "relaxed_positions_A": [[2.89, 2.1, 7.61], [2.35, 0.65, 8.1], [4.92, 2.17, 7.76], [0.72, 0.27, 8.0], [3.2, 4.99, 9.23], [2.48, 3.12, 9.34], [4.93, 4.89, 9.4], [0.38, 3.2, 9.58], [0.38, 0.57, 10.82], [4.91, 2.27, 11.0], [2.49, 0.45, 11.07], [3.18, 2.39, 11.19], [0.7, 2.89, 12.43], [4.97, 4.82, 12.61], [2.42, 3.0, 12.62], [2.87, 4.69, 12.82], [2.87, 2.06, 14.04], [2.42, 0.37, 14.23], [4.97, 2.19, 14.25], [0.69, 0.26, 14.42], [3.18, 5.0, 15.65], [2.48, 3.07, 15.83], [4.91, 4.89, 15.85], [0.38, 3.2, 16.04], [0.38, 0.57, 17.26], [4.91, 2.26, 17.45], [2.48, 0.44, 17.47], [3.18, 2.37, 17.64], [0.69, 2.89, 18.88], [4.97, 4.82, 19.05], [2.42, 3.0, 19.07], [2.87, 4.69, 19.26], [2.87, 2.06, 20.48], [2.42, 0.37, 20.67], [4.97, 2.18, 20.68], [0.69, 0.23, 20.86], [3.19, 5.05, 22.11], [2.52, 3.1, 22.23], [4.92, 4.93, 22.33], [0.42, 3.21, 22.49], [0.42, 0.56, 23.66], [4.97, 2.29, 23.86], [2.5, 0.48, 23.85], [3.23, 2.34, 24.05], [0.71, 2.73, 25.31], [4.78, 4.74, 25.68], [2.31, 3.16, 25.18], [2.69, 4.69, 25.66], [2.89, 7.36, 7.61], [2.35, 5.91, 8.1], [4.92, 7.43, 7.76], [0.72, 5.53, 8.0], [3.2, 10.25, 9.23], [2.48, 8.38, 9.34], [4.93, 10.15, 9.4], [0.38, 8.46, 9.58], [0.38, 5.84, 10.82], [4.91, 7.53, 11.0], [2.49, 5.71, 11.07], [3.18, 7.65, 11.19], [0.7, 8.15, 12.43], [4.97, 10.08, 12.61], [2.42, 8.26, 12.62], [2.87, 9.95, 12.82], [2.87, 7.32, 14.04], [2.42, 5.63, 14.23], [4.97, 7.45, 14.25], [0.69, 5.52, 14.42], [3.18, 10.26, 15.65], [2.48, 8.33, 15.83], [4.91, 10.15, 15.85], [0.38, 8.46, 16.04], [0.38, 5.83, 17.26], [4.91, 7.52, 17.45], [2.48, 5.7, 17.47], [3.18, 7.63, 17.64], [0.69, 8.15, 18.88], [4.97, 10.08, 19.05], [2.42, 8.26, 19.07], [2.87, 9.95, 19.26], [2.87, 7.32, 20.48], [2.42, 5.64, 20.68], [4.96, 7.44, 20.67], [0.69, 5.52, 20.88], [3.18, 10.27, 22.08], [2.53, 8.33, 22.26], [4.91, 10.16, 22.3], [0.43, 8.45, 22.55], [0.39, 5.84, 23.73], [4.93, 7.59, 23.93], [2.51, 5.73, 23.92], [3.17, 7.63, 24.16], [0.58, 8.06, 25.49], [4.73, 10.2, 25.67], [2.23, 8.48, 25.27], [2.61, 10.03, 25.66], [7.87, 2.1, 7.61], [7.32, 0.65, 8.1], [9.89, 2.17, 7.76], [5.7, 0.27, 8.0], [8.18, 4.99, 9.23], [7.45, 3.12, 9.34], [9.91, 4.89, 9.4], [5.35, 3.2, 9.58], [5.36, 0.57, 10.82], [9.88, 2.27, 11.0], [7.47, 0.45, 11.07], [8.15, 2.39, 11.19], [5.67, 2.89, 12.43], [9.95, 4.82, 12.61], [7.4, 3.0, 12.62], [7.84, 4.69, 12.82], [7.84, 2.06, 14.04], [7.4, 0.37, 14.23], [9.95, 2.19, 14.25], [5.67, 0.26, 14.42], [8.15, 5.0, 15.65], [7.46, 3.07, 15.83], [9.88, 4.89, 15.85], [5.36, 3.2, 16.04], [5.36, 0.57, 17.26], [9.88, 2.26, 17.45], [7.46, 0.44, 17.47], [8.15, 2.37, 17.64], [5.67, 2.89, 18.88], [9.95, 4.82, 19.05], [7.4, 3.0, 19.07], [7.84, 4.69, 19.26], [7.84, 2.06, 20.48], [7.4, 0.36, 20.68], [9.95, 2.18, 20.7], [5.68, 0.26, 20.88], [8.15, 5.02, 22.13], [7.44, 3.09, 22.25], [9.89, 4.9, 22.32], [5.33, 3.23, 22.43], [5.35, 0.58, 23.73], [9.89, 2.22, 23.86], [7.46, 0.41, 23.95], [8.18, 2.31, 24.0], [5.74, 3.01, 25.18], [0.34, 4.81, 25.6], [7.42, 2.96, 25.42], [8.11, 4.62, 25.69], [7.87, 7.36, 7.61], [7.32, 5.91, 8.1], [9.89, 7.43, 7.76], [5.7, 5.53, 8.0], [8.18, 10.25, 9.23], [7.45, 8.38, 9.34], [9.91, 10.15, 9.4], [5.35, 8.46, 9.58], [5.36, 5.84, 10.82], [9.88, 7.53, 11.0], [7.47, 5.71, 11.07], [8.15, 7.65, 11.19], [5.67, 8.15, 12.43], [9.95, 10.08, 12.61], [7.4, 8.26, 12.62], [7.84, 9.95, 12.82], [7.84, 7.32, 14.04], [7.4, 5.63, 14.23], [9.95, 7.45, 14.25], [5.67, 5.52, 14.42], [8.15, 10.26, 15.65], [7.46, 8.33, 15.83], [9.88, 10.15, 15.85], [5.36, 8.46, 16.04], [5.36, 5.83, 17.26], [9.88, 7.52, 17.45], [7.46, 5.7, 17.47], [8.15, 7.63, 17.64], [5.67, 8.15, 18.88], [9.95, 10.08, 19.05], [7.4, 8.26, 19.07], [7.84, 9.95, 19.26], [7.84, 7.32, 20.48], [7.4, 5.63, 20.69], [9.95, 7.46, 20.71], [5.68, 5.54, 20.89], [8.15, 10.22, 22.1], [7.39, 8.31, 22.25], [9.89, 10.12, 22.3], [5.28, 8.45, 22.44], [5.33, 5.87, 23.8], [9.85, 7.49, 23.93], [7.45, 5.67, 24.02], [8.13, 7.63, 24.06], [5.7, 8.46, 25.18], [0.4, 10.34, 25.61], [7.37, 8.47, 25.39], [8.12, 10.05, 25.79], [0.93, 4.36, 42.92], [7.79, 6.11, 42.87], [4.23, 6.11, 42.51], [6.04, 4.36, 42.14], [1.81, 6.11, 41.37], [8.95, 4.35, 41.28], [4.83, 6.11, 39.99], [6.69, 4.35, 39.78], [2.91, 4.36, 39.81], [9.85, 6.11, 39.66], [2.07, 6.11, 38.1], [4.55, 6.11, 37.41], [1.1, 4.35, 36.55], [3.57, 4.35, 35.86], [5.79, 4.34, 34.41], [2.81, 6.1, 34.12], [9.03, 6.09, 33.97], [0.9, 4.33, 33.91], [6.65, 6.1, 32.81], [3.95, 4.36, 32.61], [9.69, 6.09, 31.48], [1.55, 4.33, 31.42], [7.79, 4.32, 31.29], [4.83, 6.11, 31.01], [7.09, 6.11, 29.61], [9.58, 6.02, 28.65], [5.79, 4.41, 28.19], [8.12, 4.26, 27.5], [0.93, 7.86, 42.92], [7.79, 9.61, 42.87], [4.23, 9.62, 42.51], [6.04, 7.87, 42.14], [1.81, 9.61, 41.37], [8.95, 7.86, 41.28], [4.83, 9.61, 39.99], [6.69, 7.86, 39.78], [2.91, 7.86, 39.81], [9.85, 9.61, 39.66], [2.07, 9.62, 38.1], [4.55, 9.61, 37.41], [1.1, 7.86, 36.55], [3.57, 7.86, 35.86], [5.79, 7.85, 34.41], [2.81, 9.61, 34.12], [9.03, 9.6, 33.97], [0.9, 7.84, 33.91], [6.64, 9.59, 32.81], [3.96, 7.86, 32.61], [9.69, 9.63, 31.49], [1.55, 7.85, 31.42], [7.83, 7.86, 31.29], [4.83, 9.61, 31.0], [7.06, 9.64, 29.55], [9.56, 9.79, 28.77], [6.43, 7.82, 27.97], [8.96, 8.02, 27.22], [0.93, 0.85, 42.92], [7.79, 2.6, 42.87], [4.23, 2.6, 42.51], [6.04, 0.85, 42.14], [1.81, 2.6, 41.37], [8.95, 0.85, 41.28], [4.83, 2.6, 39.99], [6.69, 0.85, 39.78], [2.91, 0.85, 39.81], [9.85, 2.6, 39.66], [2.07, 2.6, 38.1], [4.55, 2.6, 37.41], [1.1, 0.84, 36.55], [3.57, 0.84, 35.86], [5.79, 0.83, 34.41], [2.81, 2.6, 34.12], [9.03, 2.58, 33.97], [0.9, 0.83, 33.91], [6.62, 2.59, 32.82], [3.95, 0.82, 32.62], [9.66, 2.57, 31.46], [1.56, 0.84, 31.44], [7.77, 0.83, 31.3], [4.77, 2.58, 31.03], [6.9, 2.52, 29.63], [9.34, 2.51, 28.76], [5.74, 0.77, 28.03], [8.04, 0.82, 27.26]], "largest_force_eV_per_A": 0.052}, "run_times": ["structure search with the learned potential PET-MAD and D3 (276 atoms): 1,064 s on 16 vCPUs (Intel Xeon).", "r²SCAN+rVV10 potentials and edges of a bulk crystal in our DFT code (16 atoms): 6 s on 16 vCPUs (AMD EPYC).", "HSE06 band edges of a bulk crystal in our DFT code (16 atoms): 16 s on 16 vCPUs (AMD EPYC).", "r²SCAN+rVV10 relaxation of a slab in our DFT code, 7 runs (84 to 276 atoms): 105 to 3,670 s each on 16 vCPUs (AMD EPYC, Intel Xeon).", "r²SCAN+rVV10 single point of a slab in our DFT code, 3 runs (276 atoms): 393 to 632 s each on 60 vCPUs (AMD EPYC, Intel Xeon).", "r²SCAN+rVV10 single point of a slab in our DFT code, 4 runs (84 to 192 atoms): 96 to 293 s each on 16 vCPUs (Intel Xeon)."]}